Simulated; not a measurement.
{"reaction": "TiHF3 + H2 → TiH2F2 + HF", "what": "Hydrogenolysis in the gas: one H of H2 takes the place of F on Ti, and that leaves with the other.", "about": "One reaction of two uncharged molecules in the gas. The first is a precursor for atomic layer or chemical vapour deposition, a fragment of one or the product of its earlier exchanges, and the other a co-reactant, etchant, by-product or radical that it may meet. Such reactions run where doses overlap, and are only analogues of those on a surface. The reaction was listed by rule, so the same pair may react faster in another way, and its molecules may never have been made. Each is taken as a monomer, though some, such as BH3 and many of Al's, dimerise. Formulas show which atoms are joined, and no multiple bonds.", "method": {"program": "PySCF 2.15.1, in Gaussian basis sets with density fitting. Elements beyond Kr have scalar-relativistic core potentials, and lighter ones no relativity.", "search": "The learned potential OrbMol-v2 searched each molecule's shapes, conformers and spins. It sought the path from random guesses with the bonds half made, and by drawing the free molecules together, and followed each saddle down on both sides. Isomers of one complex are taken to interconvert freely.", "structures": "The lowest few forms of each molecule and the lowest path's saddles were relaxed in ωB97X-D3(BJ), in def2-TZVP with def2-SVP on C and H. So were that path's intermediates, and the reactants' complex and the deepest one where the potential binds them by over 34 kJ/mol, in one whole spin. That functional also gave the harmonic vibrations (by finite differences), the dipoles, the Mayer bond orders and the Hirshfeld charges, whose free atoms are spherical, spin-restricted Hartree–Fock ones.", "energies": "Single points on those structures in def2-TZVPD, with no counterpoise correction. ωB97M-V is the main method, and each molecule has the spin that is lowest in it. Open shells are unrestricted, and so is a singlet saddle, pair's complex or molecule with a partly filled d shell, where ωB97X-D3(BJ) finds that lower. Those states were tested for stability only in that functional, from which the others start. The d⁰ molecules of Cr, Ru and Os were tested too, unless a doubt says otherwise, but are taken as open shells only where all four functionals prefer that by 8 kJ/mol or more, since exact exchange favours it. Other singlet molecules are restricted and untested. r²SCAN has no exact exchange, and usually puts barriers too low. Spin–orbit coupling is left out, but for the levels of free O, OH and halogen atoms, which are from separate first-order PBE0 runs in our DFT code.", "CCSD(T)": "On restricted Hartree–Fock orbitals with a frozen core, in def2-TZVPP, plus MP2's change on going to def2-QZVPP. It isn't extrapolated to a complete basis. Transition metals' outer s and p shells, and the d shells of Ga to Br and In to I, are correlated in these valence bases with no counterpoise correction, which overbinds their saddles and complexes (by up to 26 kJ/mol, or 39%, in a few tests in MP2).", "thermal_terms": "Ideal gases at 1 bar, of rigid rotors with unscaled harmonic vibrations, each in one conformer. The entropy of modes under about 100 cm⁻¹ is damped by Grimme's formula. All the methods share these terms.", "rates": "Transition-state theory from the free reactants over each saddle, with Eckart's tunnelling. That is in series with their meeting, as hard spheres 5 Å across, and with the products' parting, by detailed balance with such a meeting (or for a single product, with its falling apart at kT/h). They're forward rates, in the limit of high pressure, with any complex in a steady state. An error of 10 kJ/mol changes one eightfold at 300 °C. The shared entropies' error can be tenfold too, and isn't in the spread."}, "known_errors": ["Against measurements on small molecules, ωB97M-V missed three of our five marks. Its reaction enthalpies are off by 7 kJ/mol on average (8%) in 27 cases with no transition metal, which passed, and by 20 (24%) in 14 with one, which missed. Its 16 rates of abstraction are off threefold on average, which passed. Its 12 other rates are off twentyfold, and their changes between like cases by 106%, which missed. The worst are its only two of transition metals: Ti(NMe2)4 with NH3 is ten million times too slow, for no known reason, and Fe(CO)4 with H2, which changes spin, 20,000 times too fast. Its 20 activation energies are off by 7 kJ/mol (42%), which missed. In that order CCSD(T), which lacks that Ti case, is off by 6%, 16%, elevenfold, eightfold and 21%. Four more cases have no calculated rate. Nearly all the rates are of silanes and germanes, and none is of Mo, W, Ru, Rh or Ir, nor of an exchange between centres, a silylation, an addition to an oxo or a transfer of O.", "In 47 random cases with a rate, most of them small, a separate search from other random starts gave one over ten times higher in 1 (2%), by 300,000 times, and over ten times lower in 2.", "DFT refines only the potential's lowest saddle for a stage, unless that fails. "], "molecules": {"TiHF3": {"spin": "singlet", "reacting_bonds": ["Ti–F 1.75 Å, order 0.98"], "dipole_D": 0.28, "symmetry_number": 3}, "H2": {"spin": "singlet", "reacting_bonds": ["H–H 0.76 Å, order 1.00"], "dipole_D": 0.0, "symmetry_number": 2}, "TiH2F2": {"spin": "singlet", "reacting_bonds": ["Ti–H 1.68 Å, order 0.97"], "dipole_D": 0.52, "symmetry_number": 2}, "HF": {"spin": "singlet", "reacting_bonds": ["H–F 0.93 Å, order 0.97"], "dipole_D": 1.9, "symmetry_number": 1}}, "reaction_enthalpy_at_298_K_kJ_mol": {"ωB97M-V": 201.5, "PW6B95-D3(BJ)": 207.0, "PBE0-D3(BJ)": 203.4, "r²SCAN-D4": 224.5, "CCSD(T)": 204.9, "range": "23.0 kJ/mol, 11% of their mean size", "signs": "agree"}, "of_which_zero_point_kJ_mol": 6.8, "reaction_entropy_at_298_K_J_mol_K": 26.2, "ωB97M-V_reaction_free_energy_at_1_bar_kJ_mol": {"100 °C": 191.8, "200 °C": 189.3, "300 °C": 187.0, "400 °C": 184.7}, "paths": [{"whole_spin": "singlet", "tries": 64, "path": "The lowest found. A lower one may exist.", "stages": [{"no_barrier": "On the potential the free products can fall together into the reactants' complex with no barrier. ωB97X-D3(BJ) single points at 20 places on that approach, from +0 to -212 kJ/mol over those molecules in their lowest spins, show none over 4 kJ/mol, though one between two of them wouldn't show, and that functional and basis tend to bind more than ωB97M-V does."}], "lowest_complexes_found": [{"what": "the reactants' complex", "enthalpy_over_the_free_reactants_at_298_K_kJ_mol": {"ωB97M-V": 1.5, "PW6B95-D3(BJ)": 0.3, "PBE0-D3(BJ)": 1.2, "r²SCAN-D4": 1.9, "range": "1.6 kJ/mol, of values near zero", "signs": "too near zero to tell"}, "entropy_at_298_K_J_mol_K": -74.3, "parting": ["Ti–F 1.75 Å, order 0.97", "H–H 0.76 Å, order 0.96"], "forming": ["Ti–H 2.94 Å, order 0.04", "H–F 2.68 Å, order 0.00"], "charge_on_the_first_reactants_atoms_e": -0.05}]}], "rates": {"no_saddle": "The methods enter only by the reaction's free energy, so their agreement says nothing of the rate's error.", "°C": [100, 200, 300, 400], "log10_rate_constant_cm3_per_molecule_and_s": {"ωB97M-V": [-36.1, -30.1, -26.2, -23.5], "PW6B95-D3(BJ)": [-36.9, -30.7, -26.7, -23.9], "PBE0-D3(BJ)": [-36.4, -30.3, -26.4, -23.6], "r²SCAN-D4": [-39.3, -32.6, -28.3, -25.3], "CCSD(T)": [-36.6, -30.5, -26.5, -23.7], "range": [3.2, 2.5, 2.1, 1.8]}, "ωB97M-V_log10_chance_per_collision": [-27.3, -21.4, -17.5, -14.8], "ωB97M-V_limited_at_300_°C_by": "the products' parting, so this is only a ceiling, and the need to line up can make the real rate far lower"}, "run_times": ["search over shapes, conformers and spins, with the learned potential OrbMol-v2, 4 runs (2 to 5 atoms): 12 to 18 s each on 4 vCPUs (AMD EPYC, Intel Xeon).", "ωB97X-D3(BJ) relaxations and vibrations, and single points in four functionals, in PySCF, 4 runs (2 to 5 atoms): 8 to 113 s each on 4 vCPUs (AMD EPYC).", "search for a reaction's path, with the learned potential OrbMol-v2 (7 atoms): 159 s on 16 vCPUs (AMD EPYC).", "ωB97X-D3(BJ) single points along a path, in PySCF (7 atoms): 83 s on 8 vCPUs (AMD EPYC).", "ωB97X-D3(BJ) relaxation of a complex, its vibrations, and single points in four functionals, in PySCF (7 atoms): 283 s on 8 vCPUs (AMD EPYC).", "CCSD(T) in a triple-zeta basis, and MP2 in that and a quadruple-zeta one, in PySCF (5 atoms): 88 s on 8 vCPUs (AMD EPYC).", "CCSD(T) in a triple-zeta basis, and MP2 in that and a quadruple-zeta one, in PySCF, 3 runs (2 to 5 atoms): 4 to 105 s each on 4 vCPUs (AMD EPYC)."]}